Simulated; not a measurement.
{"formula": "NiPd2Pt", "space_group": "P4mm", "property": "orbital make-up of the electronic states", "method": {"name": "r²SCAN, with Löwdin's projections of the states", "program": "our DFT code", "known_error": "In our tests on 61 crystals, our DFT code and VASP agreed within 0.05 eV on a centre and 1 point on a share nine times in ten, but another choice of orbitals often changes a share by 10 to 60% of itself, and typically moves a centre by 0.1 eV, or by 0.3 for an early metal's d and 0.7 for a metal's p."}, "notes": ["Our DFT code projects the states on free atoms' orbitals, made orthogonal by Löwdin's method, and our own script averages over energy, so counts and shares are approximate.", "A shell's centre is the mean energy of the middle 80% of its filled states, over all its element's atoms, and its marks are the means around their 10% and 90% points. Its count includes its share of the bonds, so a formally empty shell has one too.", "Energies are from the Fermi level, and states are counted down to −12 eV. A shell may have gaps between its marks, so its centre is a mean and needn't be a level. Weight in a distant band can pull a mark far out, and the centre too.", "Densities of states are of both spins, and are converged to about 5%, except beside narrow peaks and in dips. Those at the Fermi level are averaged over about 0.1 eV, so beside a steep edge they take in its tail.", "The rest of the states lies in shells that aren't named, such as most elements' outer s, or in no orbital, as between the atoms. Most metals' empty p shells aren't projected on, so their neighbours' counts and shares take in part of that weight.", "These states are calculated without spin–orbit coupling, which would split Pt 5d.", "The remaining notes are on the crystal's structure and ground state.", "r²SCAN can give a metal moments that are too large, or that the real one lacks, and can choose the wrong order."], "structure": {"cell": {"a": 2.743, "c": 7.466}, "sites": [["Ni", "1a", 0, 0, 0], ["Pd", "1a", 0, 0, 0.4996], ["Pd", "1b", 0.5, 0.5, 0.7702], ["Pt", "1b", 0.5, 0.5, 0.2275]], "relaxed_in": "r²SCAN", "starting_structure": "a guess, made by putting other elements into another crystal's structure, and relaxing or resizing it with learned potentials"}, "values": {"filled_shells": {"Ni 3d": {"electrons_per_atom": 8.7, "centre_eV": -2.27, "lower_mark_eV": -4.5, "upper_mark_eV": -0.7}, "Pd 4d": {"electrons_per_atom": 9.3, "centre_eV": -2.73, "lower_mark_eV": -4.9, "upper_mark_eV": -0.7}, "Pt 5d": {"electrons_per_atom": 9.0, "centre_eV": -3.47, "lower_mark_eV": -5.8, "upper_mark_eV": -0.8}}, "states_at_the_fermi_level_per_eV_per_atom": 0.71, "mean_states_per_eV_per_atom_in_ranges_from_the_fermi_level": {"−1.5 to 0 eV": 1.65, "−0.3 to 0 eV": 0.77, "0 to 0.3 eV": 0.87, "0 to 1.5 eV": 0.56}, "shares_at_the_fermi_level_percent": {"Pd 4d": 39, "Ni 3d": 28, "Pt 5d": 21, "the rest": 12}, "states_at_the_fermi_level_per_eV_per_atom_of_its_element": {"Ni 3d": 0.78, "Pd 4d": 0.55, "Pt 5d": 0.6}}, "ground_state": {"method": "r²SCAN", "program": "our DFT code", "energy_above_hull_meV_per_atom": 0, "magnetic_order": "ferromagnetic"}, "notes_on_the_results": {"notes": ["Within 1.5 eV of the Fermi level the density of states, per eV and atom and averaged over about 0.1 eV, is highest (2.11) at −0.55 eV. Within 1.5 eV of the Fermi level it is lowest (0.25) at the upper end of that range."]}, "run_times": {"this_property": ["Our DFT code, r²SCAN single point with density of states (4 atoms, 845 k-points, 5,184-point k-mesh for the density of states, spin-polarised): 99 s on 4 vCPUs (AMD EPYC)."]}}